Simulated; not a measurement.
{"formula": "CaNb2F12", "space_group": "C2", "property": "band gap", "method": {"name": "HSE06, without phonons or spin–orbit coupling, but for the values that name the coupling", "program": "dft", "known_error": "We have no test on such crystals, and in our tests on other compounds of early transition metals HSE06 was usually wider than the measured gap, mostly an edge of absorption, by 0.4 to 1.0 eV."}, "notes": ["HSE06's band edges were sought on its k-mesh, at points where the ground state's bands lie at or near their edges, and where its own levels pointed to a narrower gap. So a place that symmetry doesn't fix is usually taken from those bands, and is only rough.", "Coordinates of k are in the reciprocal axes of the conventional cell."], "values": {"band_gap_eV": 7.66, "gap_type": "indirect", "valence_top_at": "zone-boundary point k = (0, 1, 0)", "conduction_bottom_at": "zone-boundary point k = (0.5, 0.5, −0.5)", "least_direct_gap_eV": 7.7, "least_direct_gap_at": "near k = (0.25, 1, −0.46)", "band_gap_with_spin_orbit_eV": 7.64}, "structure": {"cell": {"a": 5.071, "b": 8.723, "c": 9.766, "beta": 100.72}, "sites": [["Ca", "2a", 0, 0, 0], ["Nb", "4c", 0.0998, 0.6659, 0.2802], ["F", "4c", 0.0938, 0.8156, 0.8551], ["F", "4c", 0.1008, 0.5186, 0.8548], ["F", "4c", 0.153, 0.1639, 0.8545], ["F", "4c", 0.1852, 0.6653, 0.6256], ["F", "4c", 0.2081, 0.0067, 0.6257], ["F", "4c", 0.2106, 0.3259, 0.6254]], "relaxed_in": "r²SCAN+rVV10", "starting_structure": "a guess, made by putting other elements into another crystal's structure, and relaxing or resizing it with learned potentials"}, "ground_state": {"method": "r²SCAN+rVV10", "program": "dft", "energy_above_hull_meV_per_atom": 6, "band_gap_eV": 6.18, "magnetic_order": "none"}, "notes_on_the_results": {"notes": ["The gap with spin–orbit coupling is HSE06's, less the 0.02 eV that the coupling takes from the gap in r²SCAN on this structure.", "The remaining notes are on the crystal's structure and ground state.", "The crystal's relaxation began in space group P1 with 15 atoms in the primitive cell, and ended within 0.03 Å of the higher symmetry of space group C2."]}, "run_times": {"this_property": ["HSE06 single point with band energies (15 atoms, 32 k-points, bands at 9 k-points): 24 s on 16 vCPUs (AMD EPYC).", "r²SCAN single point (15 atoms, 60 k-points): 12 s on 4 vCPUs (AMD EPYC).", "r²SCAN single point (15 atoms, 192 k-points): 12 s on 16 vCPUs (AMD EPYC).", "r²SCAN single point with band energies, 2 runs (15 atoms, 60 k-points): 11 s (bands at 112 k-points) and 14 s (bands at 133 k-points) on 16 vCPUs (AMD EPYC).", "r²SCAN+SOC single point with band energies (15 atoms, 60 k-points, with a search for the band edges over many further k-points): 48 s on 16 vCPUs (AMD EPYC).", "Together these used 30 vCPU-minutes.", "Of these, the runs added for a study of the band edges with spin–orbit coupling (methods run: r²SCAN, r²SCAN+SOC) used 23 vCPU-minutes.", "A calculation may also rest on runs that weren't added for it."]}}